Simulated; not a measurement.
{"formula": "BiPaO4", "space_group": "I4_1/amd", "property": "orbital make-up of the electronic states", "method": {"name": "r²SCAN, with Löwdin's projections of the states", "program": "our DFT code", "known_error": "In our tests on 61 crystals, our DFT code and VASP agreed within 0.05 eV on a centre and 1 point on a share nine times in ten, but another choice of orbitals often changes a share by 10 to 60% of itself, and typically moves a centre by 0.1 eV, or by 0.3 for an early metal's d and 0.7 for a metal's p."}, "notes": ["Our DFT code projects the states on free atoms' orbitals, made orthogonal by Löwdin's method, and our own script averages over energy, so counts and shares are approximate.", "A shell's centre is the mean energy of the middle 80% of its filled states, over all its element's atoms, and its marks are the means around their 10% and 90% points. Its count includes its share of the bonds, so a formally empty shell has one too.", "What a shell has below the lowest energy that is counted, as in the 2s bands of N, O and F, is left out, so its count can be short.", "Energies are from the valence-band top, and states are counted down to −12 eV, or −17 for Bi 6s. A shell may have gaps between its marks, so its centre is a mean and needn't be a level. Weight in a distant band can pull a mark far out, and the centre too.", "In reality the 5f states of Pa are much changed by spin–orbit coupling and by correlation, which are left out, so their figures are only a rough guide.", "The shares of the highest filled and the lowest empty state are means over any states that are degenerate with them. Those within 0.3 eV can differ, since a flatter band nearby can outweigh that state.", "The rest of the states lies in shells that aren't named, such as most elements' outer s, or in no orbital, as between the atoms. Most metals' empty p shells aren't projected on, so their neighbours' counts and shares take in part of that weight.", "The d shell of Pa is wide enough to take in part of the neighbours' states, so its weight in the filled states can be too high.", "These states are calculated without spin–orbit coupling, which would split Bi 6p.", "The remaining notes are on the crystal's structure and ground state.", "Few compounds of Pa have been made, so a missing competing phase is likelier than usual.", "Where empty 5f levels set the gap, that in r²SCAN can be far narrower than a hybrid functional's, and we haven't tested it against measurement.", "With spin–orbit coupling a gap in r²SCAN is usually too narrow, so it needn't be nearer the real one than the gap without."], "caution": "The crystal's structure or ground state is in some doubt; see the notes after the results.", "structure": {"origin_choice": 2, "cell": {"a": 5.496, "c": 10.854}, "sites": [["Bi", "4a", 0, 0.75, 0.125], ["Pa", "4b", 0, 0.25, 0.375], ["O", "16f", 0.2696, 0, 0]], "relaxed_in": "r²SCAN", "starting_structure": "a guess, made by putting other elements into another crystal's structure, and relaxing or resizing it with learned potentials"}, "values": {"filled_shells": {"Bi 6s": {"electrons_per_atom": 1.9, "centre_eV": -7.98, "lower_mark_eV": -10.4, "upper_mark_eV": -0.9}, "Bi 6p": {"electrons_per_atom": 1.2, "centre_eV": -4.42, "lower_mark_eV": -5.5, "upper_mark_eV": -2.5}, "Pa 6d": {"electrons_per_atom": 1.5, "centre_eV": -4.06, "lower_mark_eV": -5.8, "upper_mark_eV": -2.0}, "Pa 5f": {"electrons_per_atom": 1.5, "centre_eV": -2.38, "lower_mark_eV": -4.5, "upper_mark_eV": -1.1}, "O 2p": {"electrons_per_atom": 4.8, "centre_eV": -2.88, "lower_mark_eV": -5.1, "upper_mark_eV": -1.3}}, "shares_within_0.3_eV_of_the_valence_band_top_percent": {"O 2p": 70, "Bi 6s": 20, "Pa 5f": 8, "the rest": 1}, "shares_within_0.3_eV_of_the_conduction_band_bottom_percent": {"Pa 5f": 93, "O 2p": 3, "Pa 6d": 1, "Bi 6p": 1, "the rest": 1}, "shares_of_the_highest_filled_state_percent": {"O 2p": 72, "Bi 6s": 20, "Pa 5f": 7, "the rest": 1}, "shares_of_the_lowest_empty_state_percent": {"Pa 5f": 93, "O 2p": 2, "Pa 6d": 2, "Bi 6p": 1, "the rest": 2}}, "ground_state": {"method": "r²SCAN", "program": "our DFT code", "energy_above_hull_meV_per_atom": 17, "magnetic_order": "none"}, "notes_on_the_results": {"notes": ["The remaining notes are on the crystal's structure and ground state.", "The crystal lies 17 meV per atom above another structure of this formula, one from our own calculations in space group R-3m."]}, "run_times": {"this_property": ["Our DFT code, r²SCAN single point with density of states (12 atoms, 5×5×5 k-mesh, 12×12×12 k-mesh for the density of states): 19 s on 16 vCPUs (Intel Xeon)."]}}